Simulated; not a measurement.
{"material": "P-3m1 GeSb₄Te₇(0001) on P4/nmm AgLaOS(103)", "family": "junctions of semiconductors and insulators", "design": {"substrate": "AgLaOS", "film": "GeSb4Te7", "fit": 1}, "method": "Our DFT code. r²SCAN+rVV10 with PAW at 480 eV and a dipole correction, on two stoichiometric slabs that meet at one interface, in vacuum. A metal's slab is about 12 Å thick, and another's about 18 to 22 Å, or less in the densest crystals. The learned potential PET-MAD, with D3, thins the strained film, relaxes each slab's far face, and searches the placings of a few stored endings. It moves a magnetic metal, and some other magnets, only as a whole, and those thin as a usual metal does. For up to three pairs of endings, DFT then relaxes up to 6 Å on each side of the interface, with the rest of the film rigid, and the same atoms of each slab alone. The values are those of the pair with the highest work of separation less the cost of its two cuts, which is the potential's less what the bare slabs gain in DFT. Band edges are the unstrained bulk crystals' in HSE06, plus spin–orbit shifts from r²SCAN in VASP where an element is as heavy as Cu (in a magnet, only with Se, Br, Te or I). They are lined up by the atoms' potentials in each slab's middle, and followed to the interface along any field there. Where a metal's carriers enter r²SCAN's own bands, they are read just behind the relaxed atoms. The crystals were relaxed once beforehand in VASP's r²SCAN+rVV10, and PET-MAD ranked their faces.", "check_against_measurements": {"summary": "The valence offsets were compared with published measurements on 103 pairs, whatever face was measured, and the conduction offsets on 40, many of them derived from measured gaps. They were 0.91 and 0.93 eV off (root mean square). Half of the valence offsets were within 0.38 eV, but 19 missed by over 1 eV, and the worst by 3.9 eV. Sorted afterwards, those with a face that is said to be made neutral by a partly filled plane, or with a warning of a field, did no better than predicting no change, and those with a gap of over 6 eV were about 1.2 eV off. The work and the dipole are unchecked. About a fifth of the library was added after this comparison: most of its magnets, ordered alloys and semimetals, every crystal of over 24 atoms, and those with Pr, Nd or a noble gas.", "properties": {"valence offset": {"bar": "missed, with a mean error in a change of 0.92 eV, against a bar of 0.35 and 1.76 for predicting no change", "least_change_taken_as_resolved": "0.95 eV"}, "conduction offset": {"bar": "missed, with a mean error in a change of 0.70 eV, against a bar of 0.35 and 1.42 for predicting no change", "least_change_taken_as_resolved": "0.95 eV"}}}, "no_result": "The band edges of bulk GeSb₄Te₇ couldn't be calculated, so no DFT was run on the interface. The electrons did not reach self-consistency.", "run_times": ["structure search with the learned potential PET-MAD and D3 (112 atoms): 251 s on 16 vCPUs (AMD EPYC).", "r²SCAN+rVV10 potentials and edges of a bulk crystal in our DFT code, 2 runs (8 to 12 atoms): 13 to 17 s each on 16 vCPUs (AMD EPYC, Intel Xeon).", "HSE06 band edges of a bulk crystal in our DFT code, 2 runs (8 to 12 atoms): 17 to 36 s each on 16 vCPUs (AMD EPYC, Intel Xeon)."]}